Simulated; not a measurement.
{"property": "local vibrational modes of a defect", "host": "Hf₀.₅Zr₀.₅O₂ in hafnia's polar orthorhombic form, with Hf and Zr in alternate (001) planes", "formula": "HfZrO4", "defect": "an interstitial N", "symbol": "N_i", "charge": "-1", "space_group_of_the_host": "Pc", "series": ["Local modes of an interstitial atom in Hf₀.₅Zr₀.₅O₂ in hafnia's polar orthorhombic form, with Hf and Zr in alternate (001) planes", "Local modes of N_i in Hf₀.₅Zr₀.₅O₂ in hafnia's polar orthorhombic form, with Hf and Zr in alternate (001) planes, by charge", "Local modes of N_i(-1) across hosts"], "method": "Every value is calculated by DFT, and not measured, in the plane-wave PAW program VASP 6.6.1, and is in the meta-GGA r²SCAN unless it's under another method's name. The cell has 96 sites, on the lattice of r²SCAN in our DFT code, with one mean-value k-point, a cutoff of 500 eV and the PAW files Hf_sv_GW, N_GW_new, O_GW_new and Zr_sv_GW. Its charge has a uniform background, and its forces no correction for that. Each run began with a rough one in PBEsol, from neutral atoms, whose mismatch in charge can set off a BRMIX warning there. The form and spin that it starts from were the lowest at this charge in HSE06, in a search of many sites, shapes and spins in our DFT code, in which this charge is stable for some Fermi levels. That leaves out states whose carrier spreads into the host's bands. Such a search misses a lower form in about 4% of cases. r²SCAN relaxed that start, and moved the light atom (N#1) by ±0.02 Å along three axes. The other force constants began as the perfect supercell's in r²SCAN, with guessed springs for new bonds. Those that a local mode needs were then calculated, by further moves along it, until at least 95% of it lay along calculated moves. That analysis is by our own code. To compare methods, the screened hybrid HSE06 and the GGAs PBEsol and RPBE were each set to relax the defect in that cell, and to move it there along the highest of those modes, up to three (only the highest of a degenerate set), allowing for a small change in their shape. All keep that one lattice. Each method's own would change its values. There is no dispersion term, spin–orbit coupling, temperature or zero-point expansion of the lattice.", "lab_check": "For modes of heavier atoms, r²SCAN passed a check against 45 measured lines in semiconductors, with none in an oxide. It found no mode for one. Its harmonic values of the rest were 2.0% off on average and 9% at worst, and its changes between defects in one host were 8% off, with the right sign in 269 of the 270 that were over 3%. HSE06 was about 2% off, and PBEsol and RPBE 3 to 4% too low. Over both H and heavier atoms, 45 isotope shifts were 4.6% off. Most of the measured lines were read in abstracts, reviews and tables, and no mode in a gap of the host's bands was among them.", "known_error": "In 95 defects in oxides, nitrides and other crystals with wide gaps, a cell of about twice this size changed local modes by 0.5% on average and 2.6% at most, but for one that relaxed otherwise. A 2×2×2 k-mesh changed those of about 120 defects by 0.2% on average and 3% at most. Harder PAW files at 950 eV changed 115 defects' modes by 0.5% on average and 7% at most. Moving every atom changed three defects' by at most 0.2%. A mode near a band's edge can count as local in one cell and not in another, and one can be missed if it's weakly localised, above all in a gap, or if it lies mostly on a displaced neighbour. Under 1,000 cm⁻¹ HSE06's values, which come from its forces, are now and then rough. ", "definitions": "A local mode here lies outside the perfect crystal's phonon bands (over 1% above their top, or in a gap and 2.5% clear of them), and has at least 30% of its kinetic energy on the light atoms and their neighbours. The defect's other atoms may have modes of their own, which are given apart, and only where they were calculated and lie over 2% above the bands. The point group is that of the atoms within about 3 Å of the defect, to 0.05 Å. Modes that it makes degenerate are given as one, at their mean, since the cell's shape and its k-points can split them, and can lower the point group too. Wavenumbers are harmonic unless they're called anharmonic, and are for each element's commonest isotope. Whether a mode shows in infrared absorption or Raman scattering isn't calculated. A light atom's force constants and own wavenumbers are with every other atom held, along its three principal axes, and aren't lines of a spectrum. Its quartiles are those of the wavenumbers among which its kinetic energy along that axis is shared once all atoms move. Inside the host's bands these are rough, since they rest mostly on the perfect crystal's force constants, and are no sharp lines. A small v is a vacancy.", "notes": ["In its shape's description a list of an atom's neighbours stops at twelve, so more can lie within its range of lengths."], "structure_in_r²SCAN": {"shape": "One O lies between the sites, with 1 N at 1.47 Å, 3 Zr at 2.22 to 2.77 Å, 1 Hf at 2.36 Å and 7 O at 2.45 to 2.66 Å. One N lies 0.32 Å from a 3-fold site of O, with 1 O at 1.47 Å, 2 Zr at 2.09 to 2.18 Å and 1 Hf at 2.15 Å. Those two atoms are 1.47 Å apart.", "point_group": "C1", "atoms_Å": {"N#1": "0.000 0.000 0.000", "O#2": "-0.619 0.688 1.143", "Zr#3": "-0.977 -1.501 1.073", "Hf#4": "-0.637 1.163 -1.692", "Zr#5": "1.590 1.120 0.988"}, "largest_force_left_eV/Å": 0.006}, "electrons_in_r²SCAN": {"net_spin_μB": 0, "least_gap_within_one_spin_at_the_k_point_eV": 3.63, "energies_of_other_net_spins_above_it_unrelaxed_eV": {"2 μB": 3.75}}, "top_of_the_host's_phonon_bands_in_r²SCAN": "784 cm⁻¹, from the force constants of a perfect cell of 144 sites. Those lack the long-range field of the longest longitudinal optical waves, which may lie higher, or in a gap. Without that field a gap among the optical bands can also close, and a mode in it then isn't listed.", "local_modes": [{"r²SCAN_wavenumber_cm⁻¹": 921, "degeneracy": 1, "lies": "18% above the host's phonon bands", "motion": "It mainly stretches O#2–N#1.", "shares_of_its_kinetic_energy": {"N#1": 0.49, "O#2": 0.47}, "moves_for_a_longest_of_1": {"N#1": "0.37 -0.28 -0.89", "O#2": "-0.36 0.44 0.72"}, "changes_of_bonds_with_those_moves": {"N#1–O#2": 1.89, "N#1–Zr#3": 0.45, "N#1–Hf#4": -0.44, "N#1–Zr#5": 0.28}, "isotopes_in_r²SCAN": [{"change": "¹⁵N in place of ¹⁴N at N#1", "wavenumber_cm⁻¹": 906, "shift_cm⁻¹": -15.1}, {"change": "¹⁸O in place of ¹⁶O at O#2", "wavenumber_cm⁻¹": 897, "shift_cm⁻¹": -24.2}], "by_method_cm⁻¹": {"r²SCAN": 921, "HSE06": 982, "PBEsol": 920, "RPBE": 905}, "methods'_range_as_%_of_their_mean": 8.3}], "light_atoms_in_r²SCAN": [{"atom": "N#1", "neighbours_Å": {"O#2": 1.471, "Zr#3": 2.087, "Hf#4": 2.15, "Zr#5": 2.182}, "principal_axes": [{"axis": "-0.40 -0.04 0.92", "force_constant_eV/Å²": 26.3, "own_wavenumber_cm⁻¹": 714, "quartiles_cm⁻¹": [390, 720, 920]}, {"axis": "0.15 0.98 0.11", "force_constant_eV/Å²": 20.1, "own_wavenumber_cm⁻¹": 625, "quartiles_cm⁻¹": [500, 670, 720]}, {"axis": "0.90 -0.18 0.39", "force_constant_eV/Å²": 12.1, "own_wavenumber_cm⁻¹": 484, "quartiles_cm⁻¹": [430, 480, 510]}]}], "bonds_by_method_Å": {"N#1–O#2": {"r²SCAN": 1.471, "HSE06": 1.449, "PBEsol": 1.461, "RPBE": 1.477}}, "host_crystal": {"primitive_cell_Å": ["0.0000 5.0511 0.0000", "-0.0077 0.0000 5.0781", "5.2654 0.0000 -0.0080"], "supercell_matrices": {"96 sites": [[0, 0, 2], [1, 2, 0], [-2, 0, 1]]}}, "run_times": ["r²SCAN relaxation, force constants and local modes, in VASP, in the small cell (97 atoms): 2,441 s on 16 vCPUs (Intel Xeon).", "HSE06 relaxation and displacements, in VASP, in the small cell (97 atoms): 7,806 s on 32 vCPUs (AMD EPYC).", "PBEsol relaxation and displacements, in VASP, in the small cell (97 atoms): 531 s on 16 vCPUs (AMD EPYC).", "RPBE relaxation and displacements, in VASP, in the small cell (97 atoms): 640 s on 16 vCPUs (Intel Xeon).", "r²SCAN single point at another spin, in VASP, in the small cell (97 atoms): 325 s on 16 vCPUs (AMD EPYC)."]}